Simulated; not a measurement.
{"formula": "SrGd2PtO5", "space_group": "P4/mbm", "property": "Bader charges", "method": {"name": "r²SCAN, with Bader's analysis of the density", "program": "our DFT code", "known_error": "In our tests on over 100 crystals, our DFT code's and VASP's mean charges of an element differed by 0.01 e in the median, and by about 0.3 e at most, in perchlorates, where our DFT code's match a calculation with all the electrons."}, "notes": ["Sites are numbered by element in the order of the structure's list, and are given only where an element's atoms differ by 0.05 e or more.", "A Bader charge is not an oxidation state: in a salt it's usually smaller, and in an alloy it also counts how the atoms share the space.", "Our own script averages the atoms' charges, and gives any maximum of the density on a bond between two like atoms of a non-metal or metalloid to those atoms.", "The values leave out spin–orbit coupling.", "The remaining notes are on the crystal's structure and ground state.", "The gap in r²SCAN is typically 20 to 30% too narrow, by our tests.", "With spin–orbit coupling a gap in r²SCAN is usually too narrow, so it needn't be nearer the real one than the gap without.", "r²SCAN can choose the wrong magnetic order, or give one to a crystal that really has none."], "values": {"mean_charges_e": {"Sr": 1.62, "Gd": 2.1, "Pt": 0.69, "O": -1.3}, "charges_of_unlike_sites_e": {"O1": -1.43, "O2": -1.27}, "mean_basin_volumes_Å3": {"Sr": 17.3, "Gd": 13.6, "Pt": 18.6, "O": 12.5}}, "structure": {"cell": {"a": 6.561, "c": 5.845}, "sites": [["Sr", "2a", 0, 0, 0], ["Gd", "4h", 0.1734, 0.6734, 0.5], ["Pt", "2d", 0, 0.5, 0], ["O", "2b", 0, 0, 0.5], ["O", "8k", 0.3559, 0.8559, 0.2531]], "relaxed_in": "r²SCAN", "starting_structure": "a guess, made by putting other elements into a known structure and scaling its cell"}, "ground_state": {"method": "r²SCAN", "program": "our DFT code", "energy_above_hull_meV_per_atom": 34, "magnetic_order": "antiferromagnetic"}, "run_times": {"this_property": ["Our DFT code, r²SCAN single point with Bader charges (18 atoms, 144 k-points, spin-polarised): 55 s on 16 vCPUs (Intel Xeon)."]}}